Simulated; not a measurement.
{"reaction": "HfCl4 + SiH2 → Hf(SiH2Cl)Cl3", "what": "Insertion in the gas: SiH2 inserts into the Hf–Cl bond.", "about": "One reaction of two uncharged molecules in the gas. The first is a precursor for atomic layer or chemical vapour deposition, a fragment of one or the product of its earlier exchanges, and the other a co-reactant, etchant, by-product or radical that it may meet. Such reactions run where doses overlap, and are only analogues of those on a surface. The reaction was listed by rule, so the same pair may react faster in another way, and its molecules may never have been made. Each is taken as a monomer, though some, such as BH3 and many of Al's, dimerise. Formulas show which atoms are joined, and no multiple bonds.", "method": {"program": "PySCF 2.15.1, in Gaussian basis sets with density fitting. Elements beyond Kr have scalar-relativistic core potentials, and lighter ones no relativity.", "search": "The learned potential OrbMol-v2 searched each molecule's shapes, conformers and spins. It sought the path from random guesses with the bonds half made, and by drawing the free molecules together, and followed each saddle down on both sides. Isomers of one complex are taken to interconvert freely.", "structures": "The lowest few forms of each molecule and the lowest path's saddles were relaxed in ωB97X-D3(BJ), in def2-TZVP with def2-SVP on C and H. So were that path's intermediates, and the reactants' complex and the deepest one where the potential binds them by over 34 kJ/mol, in one whole spin. That functional also gave the harmonic vibrations (by finite differences), the dipoles, the Mayer bond orders and the Hirshfeld charges, whose free atoms are spherical, spin-restricted Hartree–Fock ones.", "energies": "Single points on those structures in def2-TZVPD, with no counterpoise correction. ωB97M-V is the main method, and each molecule has the spin that is lowest in it. Open shells are unrestricted, and so is a singlet saddle, pair's complex or molecule with a partly filled d shell, where ωB97X-D3(BJ) finds that lower. Those states were tested for stability only in that functional, from which the others start. The d⁰ molecules of Cr, Ru and Os were tested too, unless a doubt says otherwise, but are taken as open shells only where all four functionals prefer that by 8 kJ/mol or more, since exact exchange favours it. Other singlet molecules are restricted and untested. r²SCAN has no exact exchange, and usually puts barriers too low. Spin–orbit coupling is left out, but for the levels of free O, OH and halogen atoms, which are from separate first-order PBE0 runs in our DFT code.", "CCSD(T)": "On restricted Hartree–Fock orbitals with a frozen core, in def2-TZVPP, plus MP2's change on going to def2-QZVPP. It isn't extrapolated to a complete basis. Transition metals' outer s and p shells, and the d shells of Ga to Br and In to I, are correlated in these valence bases with no counterpoise correction, which overbinds their saddles and complexes (by up to 26 kJ/mol, or 39%, in a few tests in MP2).", "thermal_terms": "Ideal gases at 1 bar, of rigid rotors with unscaled harmonic vibrations, each in one conformer. The entropy of modes under about 100 cm⁻¹ is damped by Grimme's formula. All the methods share these terms.", "rates": "Transition-state theory from the free reactants over each saddle, with Eckart's tunnelling. That is in series with their meeting, as hard spheres 5 Å across, and with the products' parting, by detailed balance with such a meeting (or for a single product, with its falling apart at kT/h). They're forward rates, in the limit of high pressure, with any complex in a steady state. An error of 10 kJ/mol changes one eightfold at 300 °C. The shared entropies' error can be tenfold too, and isn't in the spread."}, "known_errors": ["Against measurements on small molecules, ωB97M-V missed three of our five marks. Its reaction enthalpies are off by 7 kJ/mol on average (8%) in 27 cases with no transition metal, which passed, and by 20 (24%) in 14 with one, which missed. Its 16 rates of abstraction are off threefold on average, which passed. Its 12 other rates are off twentyfold, and their changes between like cases by 106%, which missed. The worst are its only two of transition metals: Ti(NMe2)4 with NH3 is ten million times too slow, for no known reason, and Fe(CO)4 with H2, which changes spin, 20,000 times too fast. Its 20 activation energies are off by 7 kJ/mol (42%), which missed. In that order CCSD(T), which lacks that Ti case, is off by 6%, 16%, elevenfold, eightfold and 21%. Four more cases have no calculated rate. Nearly all the rates are of silanes and germanes, and none is of Mo, W, Ru, Rh or Ir, nor of an exchange between centres, a silylation, an addition to an oxo or a transfer of O.", "In 47 random cases with a rate, most of them small, a separate search from other random starts gave one over ten times higher in 1 (2%), by 300,000 times, and over ten times lower in 2.", "DFT refines only the potential's lowest saddle for a stage, unless that fails. "], "molecules": {"HfCl4": {"spin": "singlet", "reacting_bonds": ["Hf–Cl 2.31 Å, order 1.17"], "charges_e": ["Hf +0.66"], "dipole_D": 0.0, "symmetry_number": 12}, "SiH2": {"spin": "singlet", "dipole_D": 0.27, "symmetry_number": 2}, "Hf(SiH2Cl)Cl3": {"spin": "singlet", "reacting_bonds": ["Hf–Si 2.65 Å, order 0.81", "Si–Cl 2.19 Å, order 0.84"], "charges_e": ["Hf +0.52", "Si +0.18"], "dipole_D": 2.55, "symmetry_number": 1}}, "the_parted_bond_in_the_product": "Hf–Cl 2.65 Å, order 0.43", "reaction_enthalpy_at_298_K_kJ_mol": {"ωB97M-V": -120.3, "PW6B95-D3(BJ)": -134.3, "PBE0-D3(BJ)": -142.3, "r²SCAN-D4": -141.6, "CCSD(T)": -119.1, "range": "23.2 kJ/mol, 18% of their mean size", "signs": "agree"}, "of_which_zero_point_kJ_mol": 14.7, "reaction_entropy_at_298_K_J_mol_K": -141.6, "ωB97M-V_reaction_free_energy_at_1_bar_kJ_mol": {"100 °C": -67.1, "200 °C": -52.4, "300 °C": -37.8, "400 °C": -23.3}, "paths": [{"whole_spin": "singlet", "tries": 64, "path": "The lowest found. A lower one may exist.", "stages": [{"no_barrier": "On the potential the free reactants can fall together into the product with no barrier. ωB97X-D3(BJ) single points at 23 places on that approach, from +1 to -171 kJ/mol over those molecules in their lowest spins, show none over 4 kJ/mol, though one between two of them wouldn't show, and that functional and basis tend to bind more than ωB97M-V does."}]}], "rates": {"no_saddle": "The methods enter only by the reaction's free energy, so their agreement says nothing of the rate's error.", "°C": [100, 200, 300, 400], "log10_rate_constant_cm3_per_molecule_and_s": {"hard spheres": [-9.4, -9.3, -9.3, -9.2]}, "ωB97M-V_log10_chance_per_collision": [0.0, 0.0, 0.0, 0.0], "ωB97M-V_limited_at_300_°C_by": "the reactants' meeting, so this is only a ceiling, and the need to line up can make the real rate far lower"}, "doubts": ["A single product has to lose its energy in collisions, so at a reactor's low pressure the rate can be far lower, or the product may fall apart in another way."], "notes_on_the_results": {"doubts": ["In the product the parted bond is only 0.34 Å longer than it was, so some of it remains, as a bridge or as in a σ complex."]}, "run_times": ["search over shapes, conformers and spins, with the learned potential OrbMol-v2, 3 runs (3 to 8 atoms): 13 to 22 s each on 4 vCPUs (AMD EPYC, Intel Xeon).", "ωB97X-D3(BJ) relaxations and vibrations, and single points in four functionals, in PySCF, 2 runs (5 to 8 atoms): 181 to 564 s each on 8 vCPUs (AMD EPYC).", "ωB97X-D3(BJ) relaxations and vibrations, and single points in four functionals, in PySCF (3 atoms): 13 s on 4 vCPUs (AMD EPYC).", "search for a reaction's path, with the learned potential OrbMol-v2 (8 atoms): 77 s on 16 vCPUs (Intel Xeon).", "ωB97X-D3(BJ) single points along a path, in PySCF (8 atoms): 238 s on 8 vCPUs (Intel Xeon).", "CCSD(T) in a triple-zeta basis, and MP2 in that and a quadruple-zeta one, in PySCF (5 atoms): 256 s on 8 vCPUs (AMD EPYC).", "CCSD(T) in a triple-zeta basis, and MP2 in that and a quadruple-zeta one, in PySCF (3 atoms): 7 s on 4 vCPUs (AMD EPYC).", "CCSD(T) in a triple-zeta basis, and MP2 in that and a quadruple-zeta one, in PySCF (8 atoms): 1,067 s on 16 vCPUs (Intel Xeon)."]}